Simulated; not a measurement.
{"material": "perovskite CaTiO₃ with 2 Pb for Ca in 8 formula units, with its cations in a quasi-random order, stress-free", "wanted": "its energy against competing phases", "series": ["perovskite ATiO₃ with 2 Pb for A in 8 formula units, with its cations in a quasi-random order, stress-free: A changes", "perovskite CaTiO₃ with n times 1 Pb for Ca, with its cations in a quasi-random order, stress-free: the share changes"], "method": "Plane-wave PAW DFT in VASP 6.6.1 (a patched build, r10), at 0 K and without spin, in a neutral periodic cell, Ca₆Pb₂Ti₈O₂₄. It has a cutoff of 600 eV, mostly the GW potentials, a correction for Pulay stress, and 8 k-points, moved a quarter of a step off Γ. Its cations' order is the one in that cell whose pair correlations are nearest to a random alloy's. The learned potential PET-MAD searched for distortions from 34 shaken starts, and PBEsol relaxed its lowest 2 minima and went on from the lowest. As the cell repeats, its added Pb atoms form endless rows of sites under 4 Å apart. Each functional relaxed the atoms and the lattice itself, and went on downhill wherever a vibration at Γ was unstable, alone or with a strain, whose stiffness was taken from the learned potential. So only distortions with this cell's period were tried. Each other phase has its own search and relaxations, in a cell and on a k-mesh of its own. HSE06's energies are for the r²SCAN+rVV10 structures, as PBEsol's on a fine k-mesh plus the hybrid's change from it on a coarse one.", "definitions": "A formula unit is that of the undoped host, CaTiO₃, with its share of any added or missing atoms. Energies have no zero-point or thermal part, and no surfaces. A cell's framework is the bonds of the cations on Ti's sites, up to 1.3 times each one's mean length. The cell counts as its phase while it keeps most of the ideal framework's bonds, gains few others, and keeps roughly its shape, so it may be tilted, distorted, or rebuilt around a dopant. Coordinations are Hoppe's effective ones. Other compounds of these elements, which weren't tried, may lie lower.", "known_errors": ["These energies have no check against measurements for such oxides.", "In four cases, finer k-meshes moved these energies by up to 1.5 meV per formula unit (6% of that difference), and HSE06's by up to 4 meV (1% of that one).", "A doped cell is one arrangement, and not an average over them. So the arrangement, and the cell's shape, can decide the sign of a change, and of a trend with the share.", "The learned potential slightly favours polar forms. Of the first 135 cells that were searched again from another seed, two ended lower, by 1 and 4 meV per formula unit. "], "a_formula_unit_could_split_into": {"perovskite CaTiO₃": 0.75, "perovskite PbTiO₃": 0.25}, "its energy over the compounds into which it could split, in meV per formula unit": {"methods_agree_on_the_sign": "yes"}, "each_phase_in_r²SCAN+rVV10": {"perovskite": {"space_group": "P4_2mc", "a_b_c_A": [3.833, 3.833, 3.899], "volume_per_formula_unit_A3": 57.29, "mean_bond_A_and_coordination": {"Pb": [2.705, 9.9], "Ca": [2.479, 7.9], "Ti": [1.938, 5.5]}, "framework's_bonds": {"ideal": 48, "lost": 0, "new": 0}, "largest_shift_from_an_ideal_site_A": 0.46, "HSE06_gap_eV": 3.38}, "perovskite CaTiO₃": {"space_group": "Pnma", "a_b_c_A": [3.813, 3.813, 3.802], "volume_per_formula_unit_A3": 55.25, "mean_bond_A_and_coordination": {"Ca": [2.462, 7.7], "Ti": [1.953, 6.0]}, "framework's_bonds": {"ideal": 24, "lost": 0, "new": 0}, "largest_shift_from_an_ideal_site_A": 0.44, "HSE06_gap_eV": 3.97}, "perovskite PbTiO₃": {"space_group": "P4mm", "a_b_c_A": [3.875, 3.875, 4.217], "volume_per_formula_unit_A3": 63.33, "mean_bond_A_and_coordination": {"Pb": [2.623, 7.9], "Ti": [1.91, 4.7]}, "framework's_bonds": {"ideal": 24, "lost": 0, "new": 0}, "largest_shift_from_an_ideal_site_A": 0.51, "HSE06_gap_eV": 2.97}}, "run_times": ["a search with the learned potential PET-MAD, 3 runs (20 to 40 atoms): 76 to 164 s each on 16 vCPUs (AMD EPYC, Intel Xeon).", "PBEsol relaxation in VASP, 3 runs (40 atoms): 291 to 523 s each on 32 vCPUs (AMD EPYC).", "PBEsol forces on displaced atoms in VASP, 3 runs (40 atoms): 910 to 2,107 s each on 32 vCPUs (AMD EPYC, Intel Xeon).", "r²SCAN+rVV10 relaxation in VASP (40 atoms): 983 s on 32 vCPUs (AMD EPYC).", "PBEsol permittivity and Born charges by perturbation theory in VASP, 2 runs (40 atoms): 1,596 to 2,025 s each on 32 vCPUs (AMD EPYC).", "r²SCAN+rVV10 forces on displaced atoms in VASP, 2 runs (40 atoms): 1,095 to 1,195 s each on 32 vCPUs (AMD EPYC).", "r²SCAN+rVV10 relaxation under constant forces in VASP, 2 runs (40 atoms): 1,097 to 1,736 s each on 32 vCPUs (AMD EPYC).", "r²SCAN+rVV10 levels on a fine mesh in VASP (40 atoms): 952 s on 32 vCPUs (AMD EPYC).", "PBEsol relaxation under constant forces in VASP (40 atoms): 643 s on 32 vCPUs (AMD EPYC).", "PBEsol levels on a fine mesh in VASP, 2 runs (40 atoms): 442 to 767 s each on 32 vCPUs (AMD EPYC).", "LDA relaxation in VASP (40 atoms): 580 s on 32 vCPUs (Intel Xeon).", "LDA forces on displaced atoms in VASP (40 atoms): 996 s on 32 vCPUs (AMD EPYC).", "LDA permittivity and Born charges by perturbation theory in VASP (40 atoms): 1,839 s on 32 vCPUs (AMD EPYC).", "LDA relaxation under constant forces in VASP (40 atoms): 702 s on 32 vCPUs (AMD EPYC).", "LDA levels on a fine mesh in VASP (40 atoms): 470 s on 32 vCPUs (AMD EPYC).", "HSE06 single point in VASP, 3 runs (20 to 40 atoms): 455 to 1,318 s each on 32 vCPUs (AMD EPYC, Intel Xeon).", "dielectric-dependent hybrid single point in VASP (40 atoms): 845 s on 32 vCPUs (Intel Xeon).", "PBEsol relaxation in VASP, 4 runs (20 atoms): 95 to 377 s each on 16 vCPUs (AMD EPYC, Intel Xeon).", "PBEsol forces on displaced atoms in VASP, 3 runs (20 atoms): 582 to 895 s each on 16 vCPUs (AMD EPYC).", "r²SCAN+rVV10 relaxation in VASP, 2 runs (20 atoms): 630 to 903 s each on 16 vCPUs (AMD EPYC).", "PBEsol permittivity and Born charges by perturbation theory in VASP, 2 runs (20 atoms): 872 to 1,710 s each on 16 vCPUs (AMD EPYC).", "r²SCAN+rVV10 forces on displaced atoms in VASP, 5 runs (20 atoms): 498 to 1,066 s each on 16 vCPUs (AMD EPYC, Intel Xeon).", "LDA relaxation in VASP, 2 runs (20 atoms): 141 to 854 s each on 16 vCPUs (AMD EPYC).", "LDA forces on displaced atoms in VASP, 3 runs (20 atoms): 151 to 1,448 s each on 16 vCPUs (AMD EPYC).", "PBEsol levels on a fine mesh in VASP, 2 runs (20 atoms): 107 to 129 s each on 16 vCPUs (Intel Xeon)."]}